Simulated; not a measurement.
{"formula": "Ra2GaHP4O14", "space_group": "P-1", "property": "Bader charges", "method": {"name": "r²SCAN, with Bader's analysis of the density", "program": "our DFT code", "known_error": "In our tests on over 100 crystals, our DFT code's and VASP's mean charges of an element differed by 0.01 e in the median, and by about 0.3 e at most, in perchlorates, where our DFT code's match a calculation with all the electrons."}, "notes": ["Sites are numbered by element in the order of the structure's list, and are given only where an element's atoms differ by 0.05 e or more.", "A Bader charge is not an oxidation state: in a salt it's usually smaller, and in an alloy it also counts how the atoms share the space.", "Our own script averages the atoms' charges, and gives any maximum of the density on a bond between two like atoms of a non-metal or metalloid to those atoms.", "The values leave out spin–orbit coupling.", "The remaining notes are on the crystal's structure and ground state.", "Nearly all the compounds of Ra from which the hull is built are copies of like elements' compounds, so a missing competing phase is likelier than usual.", "The gap in r²SCAN is typically 20 to 30% too narrow, by our tests."], "values": {"mean_charges_e": {"Ra": 1.75, "Ga": 2.12, "H": 0.68, "P": 3.87, "O": -1.56}, "charges_of_unlike_sites_e": {"O1": -1.53, "O2": -1.53, "O3": -1.54, "O4": -1.54, "O5": -1.58, "O6": -1.58, "O7": -1.61}, "mean_basin_volumes_Å3": {"Ra": 28.2, "Ga": 6.7, "H": 1.1, "P": 2.8, "O": 15.3}}, "structure": {"cell": {"a": 4.83, "b": 7.819, "c": 8.642, "alpha": 108.26, "beta": 96.9, "gamma": 106}, "sites": [["Ra", "2i", 0.1639, 0.4721, 0.7409], ["Ga", "1a", 0, 0, 0], ["H", "1b", 0, 0, 0.5], ["P", "2i", 0.3699, 0.1651, 0.3726], ["P", "2i", 0.4491, 0.8217, 0.1368], ["O", "2i", 0.1478, 0.1416, 0.4833], ["O", "2i", 0.2271, 0.1293, 0.8719], ["O", "2i", 0.2503, 0.1973, 0.2151], ["O", "2i", 0.2552, 0.8434, 0.9958], ["O", "2i", 0.3376, 0.622, 0.1383], ["O", "2i", 0.3446, 0.6771, 0.5309], ["O", "2i", 0.4208, 0.9611, 0.3112]], "relaxed_in": "r²SCAN", "starting_structure": "a guess, made by putting other elements into another crystal's structure, with its cell estimated from like compounds, by learned potentials and a fit to DFT's volumes"}, "ground_state": {"method": "r²SCAN", "program": "our DFT code", "energy_above_hull_meV_per_atom": 0, "magnetic_order": "none"}, "run_times": {"this_property": ["Our DFT code, r²SCAN single point with Bader charges (22 atoms, 144 k-points): 70 s on 16 vCPUs (Intel Xeon)."]}}